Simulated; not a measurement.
{"formula": "La3HfN4", "space_group": "Cmmm", "property": "Bader charges", "method": {"name": "r²SCAN, with Bader's analysis of the density", "program": "our DFT code", "known_error": "In our tests on over 100 crystals, our DFT code's and VASP's mean charges of an element differed by 0.01 e in the median, and by about 0.3 e at most, in perchlorates, where our DFT code's match a calculation with all the electrons."}, "notes": ["Sites are numbered by element in the order of the structure's list, and are given only where an element's atoms differ by 0.05 e or more.", "A Bader charge is not an oxidation state: in a salt it's usually smaller, and in an alloy it also counts how the atoms share the space.", "Our own script averages the atoms' charges, and gives any maximum of the density on a bond between two like atoms of a non-metal or metalloid to those atoms.", "Electrons between the atoms, as in an electride, count as an atom's unless the density has a maximum there.", "The values leave out spin–orbit coupling."], "values": {"mean_charges_e": {"La": 1.68, "Hf": 2.29, "N": -1.83}, "charges_of_unlike_sites_e": {"La1": 1.57, "La2": 1.73}, "mean_basin_volumes_Å3": {"La": 19.4, "Hf": 12.2, "N": 15.2}}, "structure": {"cell": {"a": 7.225, "b": 10.203, "c": 3.551}, "sites": [["La", "2a", 0, 0, 0], ["La", "4f", 0.25, 0.25, 0.5], ["Hf", "2b", 0.5, 0, 0], ["N", "4h", 0.2797, 0, 0.5], ["N", "4i", 0, 0.2785, 0]], "relaxed_in": "r²SCAN", "starting_structure": "a guess, made by putting other elements into a known structure and scaling its cell"}, "ground_state": {"method": "r²SCAN", "program": "our DFT code", "energy_above_hull_meV_per_atom": 80, "magnetic_order": "none"}, "run_times": {"this_property": ["Our DFT code, r²SCAN single point with Bader charges (8 atoms, 704 k-points): 18 s on 4 vCPUs (AMD EPYC)."]}}